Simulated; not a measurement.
{"series": "Diffusion of Cr in place of Si, with one Si vacancy, along grain boundaries of NiSi2 (fluorite)", "what_changes": "the boundary", "about": "These values are gathered from the members' own records, and the series may have further members that aren't given here. A pair of members is compared in the methods that have both. The methods disagree on it if two put it in opposite orders, each by more than any stated margin, and it's otherwise too close to tell if one is within that margin. Signs are counted likewise. A percentage is null where the mean size is within the margin. Agreement between methods doesn't show that they're right.", "quantities": [{"quantity": "migration barrier in the easiest direction, in eV", "methods_and_checks": ["r²SCAN forms and saddles in the DFT code, from a learned potential's search, with the other methods as single points on those structures, scaled to their own lattices. They're at 0 K, with one defect in a small periodic cell. Each migration barrier counts from the lowest state in its own cell, so a boundary that binds the mover can have a higher one than the crystal and still carry more. A migration barrier leaves out the cost of forming the defect. Antisites weren't sought beside a guest, while one of the host's own defects stands for any small group that was found with that atom less or more. Too few measurements could be compared to pass or fail our migration barriers in conducting compounds. The mean error of r²SCAN was 1.56 eV for 3 loosely measured activation energies of guests in films of TiN (205% of their size, with all of ours too high). Such measurements disagree widely, and a film may have open gaps between its grains. "], "members": [{"member": "Σ11 (113)[1-10] symmetric tilt boundary", "r²SCAN": 1.93, "PBEsol": 1.49, "RPBE": 1.49}, {"member": "Σ5 (310)[001] symmetric tilt boundary", "r²SCAN": 1.36}, {"member": "Σ5 (210)[001] symmetric tilt boundary", "r²SCAN": 1.44}]}, {"quantity": "segregation energy of the lowest state, in eV (negative where it's bound)"}, {"quantity": "migration barrier in the easiest direction less the perfect crystal's, in eV", "methods_and_checks": ["r²SCAN forms and saddles in the DFT code, from a learned potential's search, with the other methods as single points on those structures, scaled to their own lattices. They're at 0 K, with one defect in a small periodic cell. Each migration barrier counts from the lowest state in its own cell, so a boundary that binds the mover can have a higher one than the crystal and still carry more. A migration barrier leaves out the cost of forming the defect. Antisites weren't sought beside a guest, while one of the host's own defects stands for any small group that was found with that atom less or more. Too few measurements could be compared to pass or fail our migration barriers in conducting compounds. The mean error of r²SCAN was 1.56 eV for 3 loosely measured activation energies of guests in films of TiN (205% of their size, with all of ours too high). Such measurements disagree widely, and a film may have open gaps between its grains. "], "members": [{"member": "Σ11 (113)[1-10] symmetric tilt boundary", "r²SCAN": 0.38, "PBEsol": -0.52, "RPBE": -0.15}, {"member": "Σ5 (310)[001] symmetric tilt boundary"}, {"member": "Σ5 (210)[001] symmetric tilt boundary", "r²SCAN": -0.11}]}, {"quantity": "activation energy of that mover's dilute flux in the easiest direction less the perfect crystal's, in eV (with the segregation energy counted)", "methods_and_checks": ["r²SCAN forms and saddles in the DFT code, from a learned potential's search, with the other methods as single points on those structures, scaled to their own lattices. They're at 0 K, with one defect in a small periodic cell. Each migration barrier counts from the lowest state in its own cell, so a boundary that binds the mover can have a higher one than the crystal and still carry more. A migration barrier leaves out the cost of forming the defect. Antisites weren't sought beside a guest, while one of the host's own defects stands for any small group that was found with that atom less or more. Too few measurements could be compared to pass or fail our migration barriers in conducting compounds. The mean error of r²SCAN was 1.56 eV for 3 loosely measured activation energies of guests in films of TiN (205% of their size, with all of ours too high). Such measurements disagree widely, and a film may have open gaps between its grains. "], "members": [{"member": "Σ11 (113)[1-10] symmetric tilt boundary", "r²SCAN": -0.28, "PBEsol": -0.74, "RPBE": -0.69}, {"member": "Σ5 (310)[001] symmetric tilt boundary"}, {"member": "Σ5 (210)[001] symmetric tilt boundary", "r²SCAN": -0.12}]}]}